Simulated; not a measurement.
{"formula": "TlYP2S6", "space_group": "P2_1", "property": "Bader charges", "method": {"name": "r²SCAN, with Bader's analysis of the density", "program": "our DFT code", "known_error": "In our tests on over 100 crystals, our DFT code's and VASP's mean charges of an element differed by 0.01 e in the median, and by about 0.3 e at most, in perchlorates, where our DFT code's match a calculation with all the electrons."}, "notes": ["Sites are numbered by element in the order of the structure's list, and are given only where an element's atoms differ by 0.05 e or more.", "A Bader charge is not an oxidation state: in a salt it's usually smaller, and in an alloy it also counts how the atoms share the space.", "Our own script averages the atoms' charges, and gives any maximum of the density on a bond between two like atoms of a non-metal or metalloid to those atoms.", "The values leave out spin–orbit coupling.", "The remaining notes are on the crystal's structure and ground state.", "The gap in r²SCAN is typically 20 to 30% too narrow, by our tests."], "values": {"mean_charges_e": {"Tl": 0.69, "Y": 2.06, "P": 1.39, "S": -0.92}, "charges_of_unlike_sites_e": {"P1": 1.27, "P2": 1.52}, "mean_basin_volumes_Å3": {"Tl": 30.8, "Y": 14.8, "P": 10.7, "S": 28.8}}, "structure": {"cell": {"a": 6.5, "b": 7.318, "c": 10.138, "beta": 92.95}, "sites": [["Tl", "2a", 0.1872, 0, 0.4992], ["Y", "2a", 0.2851, 0.774, 0.9984], ["P", "2a", 0.1714, 0.2861, 0.8314], ["P", "2a", 0.3021, 0.5123, 0.7141], ["S", "2a", 0.099, 0.6989, 0.2485], ["S", "2a", 0.098, 0.7149, 0.7369], ["S", "2a", 0.1269, 0.4059, 0.011], ["S", "2a", 0.3374, 0.4261, 0.5319], ["S", "2a", 0.4008, 0.093, 0.8391], ["S", "2a", 0.4435, 0.0801, 0.1663]], "relaxed_in": "r²SCAN", "starting_structure": "a guess, made by putting other elements into another crystal's structure, and relaxing or resizing it with learned potentials"}, "ground_state": {"method": "r²SCAN", "program": "our DFT code", "energy_above_hull_meV_per_atom": 0, "magnetic_order": "none"}, "run_times": {"this_property": ["Our DFT code, r²SCAN single point with Bader charges (20 atoms, 90 k-points): 11 s on 16 vCPUs (AMD EPYC)."]}}